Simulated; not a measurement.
{"material": "amorphous Ge₂₇Si₁₄Ga₇S₄₅.₂Se₆.₈", "family": "chalcogenide glasses", "design": {"Ge": 27, "As": 0, "Sb": 0, "Si": 14, "Ga": 7, "chalcogens": {"S": 87, "Se": 13}}, "nominal_atomic_percent": {"Ge": 27, "Si": 14, "Ga": 7, "S": 45.24, "Se": 6.76}, "method": "One small cell of this glass, which a learned potential quenched from the melt. r²SCAN-D3 in the DFT code relaxed the atoms without spin, in a cell whose volume the potential had set, and HSE06 was run on the result. A gap lies between a cell's highest filled and lowest empty levels at Γ. The gap without tail states leaves about four orbitals per hundred atoms out of each band. The formation energy is from the elements' crystals, with no correction. The quench is many orders of magnitude faster than any real melt's, and the glass has no hydrogen or pores, so a deposited film may be denser or lighter. This composition may crystallise or unmix when it is really melted. In tests r²SCAN-D3 lowered the potential's resting cells by 20 to 75 meV/atom, so the potential's structures are approximate.", "check_against_measurements": "None of these values has been checked against measurements.", "atoms_in_the_cell": {"Ga": 4, "Ge": 21, "S": 35, "Se": 6, "Si": 11}, "shows_crystalline_order": false, "formation_energy_ev_per_atom": -0.346, "r2scan_gap_ev": 0.807, "r2scan_gap_without_tail_states_ev": 1.926, "hse06_gap_ev": 1.152, "hse06_gap_without_tail_states_ev": 2.401, "relaxation": {"converged": true, "steps": 13, "energy_change_ev": -2.069, "largest_force_left_ev_per_angstrom": 0.063}, "structure_from_the_learned_potential": {"cubic_cell_side_angstrom": 12.616, "positions_angstrom": {"Ga": [[2.451, 10.562, 2.571], [4.968, 3.828, 8.513], [0.725, 3.518, 8.33], [11.433, 10.1, 2.696]], "Ge": [[1.567, 10.754, 4.962], [9.174, 9.146, 1.999], [11.073, 0.519, 0.638], [1.74, 5.17, 5.066], [2.67, 2.287, 7.328], [5.399, 6.8, 1.803], [1.621, 11.964, 10.994], [4.614, 9.277, 2.123], [3.526, 1.127, 10.938], [2.822, 3.458, 11.412], [6.99, 1.68, 10.409], [5.603, 10.701, 11.708], [11.863, 2.922, 0.247], [0.444, 3.773, 10.814], [10.601, 7.487, 4.912], [10.928, 11.357, 8.819], [12.042, 11.066, 12.081], [11.875, 9.747, 5.076], [2.488, 0.418, 5.663], [8.928, 7.794, 10.26], [0.68, 6.402, 1.404]], "S": [[0.885, 5.759, 7.354], [7.922, 0.175, 7.511], [8.916, 7.378, 3.413], [6.251, 10.586, 1.359], [4.435, 1.517, 8.832], [4.299, 2.981, 2.202], [5.248, 10.753, 8.079], [2.4, 9.641, 6.812], [4.468, 0.365, 4.484], [2.308, 7.402, 4.575], [8.805, 0.601, 1.122], [10.9, 11.558, 6.335], [9.78, 5.195, 10.109], [1.519, 1.768, 4.08], [5.321, 9.304, 4.748], [6.923, 6.833, 11.042], [11.5, 12.496, 2.895], [4.058, 3.823, 6.424], [10.203, 4.394, 0.832], [3.084, 6.172, 1.105], [11.338, 3.282, 7.183], [9.95, 6.52, 6.871], [5.514, 0.54, 11.942], [0.548, 9.795, 1.175], [9.99, 7.769, 12.399], [7.938, 9.187, 7.177], [11.877, 5.58, 4.404], [5.273, 5.864, 3.949], [2.792, 12.584, 1.41], [9.17, 1.638, 4.663], [7.173, 4.275, 8.477], [6.896, 3.531, 11.827], [0.155, 6.031, 11.565], [8.262, 11.241, 4.086], [0.806, 3.945, 1.855]], "Se": [[7.971, 10.712, 10.554], [3.772, 5.153, 10.048], [0.716, 12.427, 8.654], [11.904, 9.077, 8.639], [4.805, 7.125, 7.317], [2.478, 9.785, 10.382]], "Si": [[7.614, 4.949, 10.455], [5.82, 9.093, 6.872], [4.368, 7.4, 5.077], [11.573, 5.244, 6.513], [3.272, 1.262, 2.989], [10.644, 5.819, 11.98], [9.021, 12.413, 5.72], [9.34, 0.206, 3.103], [1.271, 10.159, 8.504], [7.351, 10.886, 8.364], [2.822, 4.05, 1.095]]}}, "structure_relaxed_by_dft": {"cubic_cell_side_angstrom": 12.616, "positions_angstrom": {"Ga": [[2.264, 10.645, 2.648], [4.899, 3.7, 8.6], [0.626, 3.498, 8.368], [11.074, 10.106, 2.536]], "Ge": [[1.444, 10.64, 5.125], [8.918, 8.913, 1.953], [11.05, 0.404, 0.438], [1.926, 5.054, 5.222], [2.56, 2.135, 7.447], [5.417, 6.968, 1.531], [1.405, 11.532, 11.277], [4.394, 9.349, 2.02], [3.577, 0.931, 10.969], [2.851, 3.267, 11.456], [7.627, 2.178, 10.966], [5.472, 11.208, 11.375], [11.866, 2.92, 0.263], [0.505, 3.676, 10.863], [10.758, 7.635, 5.107], [11.216, 10.992, 9.56], [11.551, 10.589, 12.224], [11.676, 10.0, 4.938], [2.161, 0.371, 5.72], [8.948, 8.156, 10.055], [0.672, 6.279, 1.305]], "S": [[0.945, 5.675, 7.535], [7.852, 0.29, 7.358], [9.082, 7.399, 3.674], [5.906, 10.579, 1.001], [4.309, 1.414, 8.781], [4.148, 3.044, 2.536], [5.285, 10.664, 7.983], [2.514, 9.571, 6.836], [4.172, 0.284, 4.596], [2.579, 7.193, 4.509], [8.814, 0.812, 0.992], [10.767, 11.495, 6.397], [9.743, 5.318, 10.065], [1.244, 1.851, 4.275], [5.333, 9.299, 4.637], [6.862, 7.179, 10.467], [11.427, 12.515, 2.683], [4.007, 3.641, 6.466], [10.347, 4.531, 0.851], [3.077, 6.1, 0.956], [11.348, 3.204, 7.105], [10.03, 6.522, 6.955], [5.75, 0.978, 11.851], [0.463, 9.666, 1.386], [10.16, 7.92, 12.359], [8.08, 9.357, 7.002], [12.038, 5.745, 4.522], [5.767, 6.0, 3.582], [2.426, 0.092, 1.551], [9.261, 1.73, 4.621], [7.183, 3.828, 8.807], [7.055, 4.109, 12.163], [0.192, 5.957, 11.405], [8.237, 11.392, 3.919], [0.823, 3.876, 1.824]], "Se": [[7.989, 10.816, 10.412], [3.757, 5.038, 10.148], [0.753, 12.201, 8.886], [12.003, 8.909, 8.548], [5.268, 6.98, 7.063], [2.482, 9.465, 10.475]], "Si": [[7.572, 5.196, 10.456], [5.967, 9.095, 6.717], [4.662, 7.248, 4.847], [11.651, 5.217, 6.582], [2.997, 1.324, 3.168], [10.684, 5.907, 11.902], [9.026, 12.448, 5.633], [9.332, 0.373, 2.986], [1.374, 9.946, 8.568], [7.394, 10.984, 8.214], [2.883, 3.964, 1.102]]}}, "run_times": ["a learned potential's quench at 0.5 K/ps in LAMMPS, 4 melts to a run, 4 runs (400 atoms): 7,467 to 8,390 s each on 4 vCPUs (AMD EPYC).", "a learned potential's quench of 6 small cells in LAMMPS (80 atoms): 246 s on 4 vCPUs (AMD EPYC).", "r²SCAN-D3 relaxation, 6 runs (77 to 82 atoms): 88 to 235 s each on 16 vCPUs (AMD EPYC, Intel Xeon).", "r²SCAN-D3 single point, 6 runs (77 to 82 atoms): 10 to 26 s each on 16 vCPUs (AMD EPYC, Intel Xeon).", "HSE06 single point, 6 runs (77 to 82 atoms): 24 to 37 s each on 16 vCPUs (AMD EPYC, Intel Xeon)."]}